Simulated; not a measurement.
{"formula": "CrRu3Al2", "space_group": "Cmmm", "property": "magnetic ground state among collinear orders", "method": {"name": "r²SCAN", "program": "dft", "known_error": "On metals of V to Ni other than oxides and halides in our tests, it told rightly whether a magnet has a net moment or is an antiferromagnet in 82 of 96, made strong magnets' net moments 14% too large on average, and gave moments to 13 of 22 that have no magnetic order. Its competing phases and elements may have used any of our builds. Put on one zero, their energies agreed within 0.13 meV per atom in nine of ten, but about one magnetic run in fifty ended in another state."}, "notes": ["The moments are spins alone, and a site's is that within a sphere whose radius is about 0.4 of its atom's shortest bond.", "A label such as Ru1 counts that element's sites, in the structure's order.", "The polarisation is averaged over about 0.1 eV.", "Moments that are too large can reverse the polarisation's sign, as they do in iron.", "In our tests r²SCAN made most magnetic metals' net moments too large, a few by over half. A weak moment can be several times too large, and even a large one may not be real."], "caution": "Some of these results are doubtful; see the notes after them.", "values": {"magnetic_order": "ferromagnetic", "kind_of_order_is_decided_in_this_method": false, "net_moment_μB_per_formula_unit": 1.05, "magnetisation_T": 0.16, "site_moments_μB": {"Cr": 1.56, "Ru1": -0.19, "Ru2": -0.16}, "spin_polarisation_at_fermi_level_percent": 50, "list_of_orders": [{"order": "spins opposed in none of the Cr–Cr pairs at 2.95 Å, none at 4.18 Å and all at 5.99 Å", "energy_meV_per_magnetic_atom": -0.6}, {"order": "parallel spins", "energy_meV_per_magnetic_atom": 0}, {"order": "spins opposed in none of the Cr–Cr pairs at 2.95 Å, 1/3 at 4.18 Å and all at 5.99 Å", "energy_meV_per_magnetic_atom": 10.1}, {"order": "spins opposed in none of the Cr–Cr pairs at 2.95 Å, 1/3 at 4.18 Å and none at 5.99 Å", "energy_meV_per_magnetic_atom": 11.9}, {"order": "spins opposed in all of the Cr–Cr pairs at 2.95 Å, none at 4.18 Å and none at 5.99 Å", "energy_meV_per_magnetic_atom": 53}]}, "structure": {"cell": {"a": 4.182, "b": 12.552, "c": 5.993}, "sites": [["Cr", "4i", 0, 0.1669, 0], ["Ru", "4k", 0, 0, 0.248], ["Ru", "8n", 0, 0.332, 0.2468], ["Al", "2b", 0.5, 0, 0], ["Al", "2c", 0.5, 0, 0.5], ["Al", "4j", 0, 0.167, 0.5]], "relaxed_in": "r²SCAN", "starting_structure": "a guess, made by putting other elements into another crystal's structure, and relaxing or resizing it with learned potentials"}, "ground_state": {"method": "r²SCAN", "program": "dft", "energy_above_hull_meV_per_atom": 0}, "notes_on_the_results": {"notes": ["By their coarse meshes of k-points, the list's energies can be several meV off.", "The magnetic order is undecided, since the lowest states are too close to rank with confidence. One of them has opposed spins and no net moment, and the values are for another.", "This is the lowest state found from 19 collinear starts. The list's distances and energies, per Cr, are from rougher runs with fewer k-points, on the structure relaxed from parallel spins. With the two compared states relaxed and with the full k-points, the best other state lies 2.0 meV per Cr higher. The list leaves out further states, from +17.2 up."]}}